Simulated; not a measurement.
{"series": "Paramagnetic pairs with a vacancy of Ga in zinc-blende GaAs, at the charge -2", "what_changes": "its partner (a small v is a vacancy)", "about": "These values are gathered from the members' own records, and the series may have further members that aren't given here. A pair of members is compared in the methods that have both. The methods disagree on it if two put it in opposite orders, each by more than any stated margin, and it's otherwise too close to tell if one is within that margin. Signs are counted likewise. A percentage is null where the mean size is within the margin. Agreement between methods doesn't show that they're right.", "quantities": [{"quantity": "the principal hyperfine coupling of ⁷⁵As, for the shell and along the axis where it's largest in HSE06, in MHz", "methods_and_checks": ["These are calculated by DFT in VASP, in HSE06, a dielectric-dependent PBE0, r²SCAN and PBEsol, all at HSE06's static structure, with no spin–orbit coupling. Even in the hybrids, a small isotropic part can be off by tens of per cent or more for that reason, as each record's tests on radicals show. Each cell has one k-point. For the same spin density a coupling goes as 1/S. Against measured couplings, HSE06's median error in size was 7% for nuclei other than transition-metal guests' own, which passed our check, and 39% for those, which missed it: d³ and d⁵ ions were too small, and the d⁷ and d⁸ ions of Co, Ni and Cu too large."], "members": [{"member": "As_Ga, S = 1/2", "HSE06": 2567.0, "DD-PBE0": 2281.0, "r²SCAN": 2429.0, "PBEsol": 2006.0}, {"member": "B_Ga, S = 1/2", "HSE06": 675.0, "DD-PBE0": 532.0, "r²SCAN": 601.0, "PBEsol": 454.0}, {"member": "N_As, S = 1/2", "note": "its own record has a further note. The energy changes little in HSE06 as the spin is shared otherwise among its atoms, so a real centre may share it otherwise, or show an average.", "HSE06": 699.0, "DD-PBE0": 557.0, "r²SCAN": 625.0, "PBEsol": 469.0}], "agreement": {"margin": 1.0, "all methods": {"on_each_member's_sign": {"agree": 3, "disagree": 0}, "on_each_pair's_order": {"agree": 3, "disagree": 0}}, "DD-PBE0 against HSE06": {"on_each_member's_sign": {"agree": 3, "disagree": 0}, "on_each_pair's_order": {"agree": 3, "disagree": 0}, "mean_difference": -190.0, "mean_absolute_difference_as_percent_of_the_mean_size": 14.5, "mean_absolute_difference_in_changes_between_members_as_percent_of_their_mean_size": 7.6}, "r²SCAN against HSE06": {"on_each_member's_sign": {"agree": 3, "disagree": 0}, "on_each_pair's_order": {"agree": 3, "disagree": 0}, "mean_difference": -95.3, "mean_absolute_difference_as_percent_of_the_mean_size": 7.3, "mean_absolute_difference_in_changes_between_members_as_percent_of_their_mean_size": 3.4}, "PBEsol against HSE06": {"on_each_member's_sign": {"agree": 3, "disagree": 0}, "on_each_pair's_order": {"agree": 3, "disagree": 0}, "mean_difference": -337.0, "mean_absolute_difference_as_percent_of_the_mean_size": 25.7, "mean_absolute_difference_in_changes_between_members_as_percent_of_their_mean_size": 18.0}}}, {"quantity": "the principal hyperfine coupling of ⁶⁹Ga, for the shell and along the axis where it's largest in HSE06, in MHz", "methods_and_checks": ["These are calculated by DFT in VASP, in HSE06, a dielectric-dependent PBE0, r²SCAN and PBEsol, all at HSE06's static structure, with no spin–orbit coupling. Even in the hybrids, a small isotropic part can be off by tens of per cent or more for that reason, as each record's tests on radicals show. Each cell has one k-point. For the same spin density a coupling goes as 1/S. Against measured couplings, HSE06's median error in size was 7% for nuclei other than transition-metal guests' own, which passed our check, and 39% for those, which missed it: d³ and d⁵ ions were too small, and the d⁷ and d⁸ ions of Co, Ni and Cu too large."], "members": [{"member": "As_Ga, S = 1/2", "note": "In PBEsol this coupling differs between the one k-point and a mesh by 29% of the larger.", "HSE06": 57.7, "DD-PBE0": 63.9, "r²SCAN": 61.5, "PBEsol": 71.5}, {"member": "B_Ga, S = 1/2", "HSE06": 56.2, "DD-PBE0": 54.3, "r²SCAN": 58.6, "PBEsol": 53.7}, {"member": "N_As, S = 1/2", "note": "its own record has a further note. The energy changes little in HSE06 as the spin is shared otherwise among its atoms, so a real centre may share it otherwise, or show an average.", "HSE06": 59.9, "DD-PBE0": 55.7, "r²SCAN": 60.3, "PBEsol": 53.3}], "agreement": {"margin": 1.0, "all methods": {"on_each_member's_sign": {"agree": 3, "disagree": 0}, "on_each_pair's_order": {"agree": 1, "disagree": 1, "too_close_to_tell": 1}}, "DD-PBE0 against HSE06": {"on_each_member's_sign": {"agree": 3, "disagree": 0}, "on_each_pair's_order": {"agree": 2, "disagree": 1}, "mean_difference": 0.0333, "mean_absolute_difference_as_percent_of_the_mean_size": 7.1, "mean_absolute_difference_in_changes_between_members_as_percent_of_their_mean_size": 281.1}, "r²SCAN against HSE06": {"on_each_member's_sign": {"agree": 3, "disagree": 0}, "on_each_pair's_order": {"agree": 2, "disagree": 1}, "mean_difference": 2.2, "mean_absolute_difference_as_percent_of_the_mean_size": 3.8, "mean_absolute_difference_in_changes_between_members_as_percent_of_their_mean_size": 91.9}, "PBEsol against HSE06": {"on_each_member's_sign": {"agree": 3, "disagree": 0}, "on_each_pair's_order": {"agree": 1, "disagree": 1, "too_close_to_tell": 1}, "mean_difference": 1.57, "mean_absolute_difference_as_percent_of_the_mean_size": 13.2, "mean_absolute_difference_in_changes_between_members_as_percent_of_their_mean_size": 551.4}}}]}